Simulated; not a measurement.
{"material": "amorphous Si₈₈La₁₂ oxynitride with 22% N", "family": "silicate, aluminate and oxynitride glasses", "design": {"Al": 0, "Mg": 0, "Sr": 0, "La": 12, "Y": 0, "Sc": 0, "Ta": 0, "Ti": 0, "nitrogen": 22}, "nominal_atomic_percent": {"Si": 32.03, "La": 4.37, "O": 49.61, "N": 13.99}, "method": "One small cell of this glass, which a learned potential quenched from the melt. r²SCAN in the DFT code relaxed the atoms without spin, in a cell whose volume the potential had set, and HSE06 was run on the result. A gap lies between a cell's highest filled and lowest empty levels at Γ, so tail and defect states count. The formation energy is from the elements' crystals and O₂ and N₂ molecules, with no correction. The quench is many orders of magnitude faster than any real melt's, and the glass has no hydrogen or pores, so a deposited film may be denser or lighter. This composition may crystallise, unmix or lose nitrogen when it is really melted.", "check_against_measurements": "None of these values has been checked against measurements.", "atoms_in_the_cell": {"La": 3, "N": 11, "O": 40, "Si": 26}, "shows_crystalline_order": false, "formation_energy_ev_per_atom": -2.503, "r2scan_gap_ev": 3.742, "hse06_gap_ev": 4.877, "relaxation": {"converged": true, "steps": 7, "energy_change_ev": -0.13, "largest_force_left_ev_per_angstrom": 0.041}, "structure_from_the_learned_potential": {"cubic_cell_side_angstrom": 10.326, "positions_angstrom": {"La": [[5.931, 0.239, 4.356], [2.858, 1.225, 8.397], [8.987, 4.914, 4.684]], "N": [[6.818, 8.428, 3.51], [0.855, 10.205, 8.415], [5.162, 5.354, 7.575], [3.238, 1.044, 2.864], [3.37, 9.235, 8.12], [8.842, 3.122, 6.334], [8.92, 0.026, 3.476], [9.71, 0.466, 6.19], [4.25, 7.433, 10.008], [4.868, 6.812, 2.313], [5.268, 4.877, 0.03]], "O": [[6.89, 7.053, 0.515], [6.776, 9.464, 6.044], [3.227, 0.951, 5.45], [2.524, 5.59, 0.31], [5.494, 6.413, 4.864], [9.605, 3.496, 9.636], [2.407, 5.552, 7.322], [6.513, 3.163, 8.088], [5.261, 2.966, 2.485], [7.724, 2.468, 2.947], [0.327, 5.649, 5.772], [3.624, 3.246, 6.589], [7.348, 2.775, 0.37], [3.079, 3.414, 1.333], [3.999, 1.265, 0.038], [7.44, 5.929, 2.807], [6.265, 0.802, 1.553], [10.26, 5.729, 8.419], [1.253, 2.541, 6.022], [1.522, 7.856, 9.647], [1.205, 9.964, 4.332], [9.165, 5.695, 0.619], [8.984, 7.908, 1.993], [5.975, 7.984, 8.016], [3.07, 3.377, 4.031], [10.021, 2.351, 4.021], [8.829, 1.067, 8.997], [9.538, 1.659, 1.278], [2.446, 7.797, 1.764], [7.665, 5.258, 8.899], [5.624, 9.79, 9.637], [4.553, 9.392, 1.642], [1.125, 7.782, 7.117], [8.597, 8.975, 7.891], [7.477, 6.847, 6.49], [6.85, 4.486, 5.766], [3.605, 8.939, 3.949], [6.349, 1.912, 5.749], [9.417, 8.287, 4.629], [3.344, 3.749, 8.974]], "Si": [[7.166, 3.012, 6.553], [3.588, 4.374, 0.16], [1.729, 8.76, 8.283], [8.836, 2.181, 10.185], [7.27, 8.4, 7.111], [2.767, 2.566, 5.39], [5.349, 6.534, 0.641], [6.15, 5.886, 6.259], [5.028, 0.199, 0.62], [6.145, 6.918, 3.44], [4.749, 8.617, 8.858], [3.846, 8.218, 2.465], [9.995, 9.82, 4.816], [8.432, 8.704, 3.316], [2.737, 0.057, 4.07], [8.156, 6.644, 1.426], [0.9, 6.173, 7.165], [3.623, 2.624, 2.637], [3.638, 4.578, 7.55], [9.992, 2.107, 5.74], [9.567, 10.325, 7.926], [2.635, 7.195, 0.245], [9.124, 1.584, 2.859], [6.586, 2.381, 1.766], [9.196, 5.057, 9.421], [6.177, 4.603, 8.834]]}}, "structure_relaxed_by_dft": {"cubic_cell_side_angstrom": 10.326, "positions_angstrom": {"La": [[5.936, 0.244, 4.402], [2.894, 1.224, 8.416], [9.012, 4.928, 4.716]], "N": [[6.827, 8.422, 3.483], [0.851, 10.21, 8.417], [5.169, 5.357, 7.573], [3.168, 1.037, 2.789], [3.373, 9.249, 8.146], [8.874, 3.143, 6.368], [8.96, 0.002, 3.459], [9.695, 0.472, 6.189], [4.251, 7.442, 10.019], [4.855, 6.823, 2.316], [5.264, 4.893, 0.038]], "O": [[6.896, 7.069, 0.528], [6.803, 9.462, 6.055], [3.231, 0.976, 5.408], [2.513, 5.593, 0.299], [5.506, 6.391, 4.861], [9.578, 3.497, 9.608], [2.395, 5.569, 7.372], [6.536, 3.178, 8.121], [5.242, 2.947, 2.447], [7.683, 2.403, 2.961], [0.337, 5.673, 5.796], [3.6, 3.285, 6.568], [7.343, 2.766, 0.388], [3.041, 3.422, 1.316], [4.076, 1.286, 0.017], [7.421, 5.906, 2.804], [6.275, 0.76, 1.554], [10.243, 5.749, 8.433], [1.241, 2.563, 5.973], [1.528, 7.836, 9.619], [1.208, 9.95, 4.349], [9.16, 5.674, 0.636], [9.039, 7.848, 2.039], [5.959, 7.974, 7.985], [3.086, 3.372, 4.003], [9.987, 2.337, 4.018], [8.823, 1.078, 8.986], [9.53, 1.681, 1.271], [2.428, 7.8, 1.751], [7.652, 5.296, 8.919], [5.662, 9.758, 9.633], [4.522, 9.374, 1.6], [1.108, 7.803, 7.117], [8.605, 8.966, 7.895], [7.491, 6.843, 6.49], [6.869, 4.479, 5.784], [3.593, 8.956, 3.932], [6.387, 1.901, 5.81], [9.409, 8.286, 4.658], [3.381, 3.759, 8.97]], "Si": [[7.192, 3.018, 6.585], [3.58, 4.385, 0.156], [1.733, 8.779, 8.285], [8.818, 2.183, 10.179], [7.272, 8.397, 7.117], [2.761, 2.583, 5.368], [5.352, 6.555, 0.653], [6.165, 5.878, 6.253], [5.056, 0.175, 0.604], [6.146, 6.91, 3.439], [4.76, 8.618, 8.864], [3.82, 8.229, 2.454], [9.995, 9.812, 4.821], [8.448, 8.686, 3.324], [2.723, 0.075, 4.028], [8.152, 6.636, 1.445], [0.895, 6.2, 7.19], [3.596, 2.605, 2.601], [3.632, 4.594, 7.552], [9.99, 2.102, 5.731], [9.569, 10.319, 7.929], [2.63, 7.202, 0.236], [9.105, 1.565, 2.85], [6.568, 2.34, 1.763], [9.185, 5.064, 9.429], [6.175, 4.616, 8.848]]}}, "run_times": ["a learned potential's quench at 7 K/ps in LAMMPS, 4 melts to a run, 4 runs (401 to 404 atoms): 4,142 to 4,609 s each on 4 vCPUs (AMD EPYC).", "a learned potential's quench of 6 small cells in LAMMPS (80 atoms): 329 s on 4 vCPUs (AMD EPYC).", "r²SCAN relaxation, 6 runs (80 to 82 atoms): 29 to 79 s each on 16 vCPUs (AMD EPYC, Intel Xeon).", "r²SCAN single point, 6 runs (80 to 82 atoms): 7 to 12 s each on 16 vCPUs (AMD EPYC, Intel Xeon).", "HSE06 single point, 6 runs (80 to 82 atoms): 14 to 28 s each on 16 vCPUs (AMD EPYC, Intel Xeon)."]}